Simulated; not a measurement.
{"formula": "Ti2PtAs2", "space_group": "P6_3/mmc", "property": "plasma frequency and Fermi velocity", "method": {"name": "r²SCAN", "program": "The DFT code and BoltzTraP2 26.3.1", "known_error": "In our tests on 28 metals, its plasma frequencies missed the measured ones by 13% in the median and were mostly too high, most of all in the magnets Fe and FeSn, at 1.7 and 2.6 times the measured."}, "notes": ["BoltzTraP2 interpolated the bands from 1536 irreducible k-points. The sums over the Fermi surface are at 300 K, without spin–orbit coupling. The plasma frequency is Drude's, unscreened. All electrons are taken to have one mean free path λ, which isn't calculated. Correlations that make electrons heavier are left out."], "values": {"plasma_frequency_eV": 1.91, "rms_fermi_velocity_1e5_m_per_s": 2.66, "resistivity_times_mean_free_path_1e-16_ohm_m2": 39.7, "lowest_plasma_frequency_eV": 1.78, "highest_plasma_frequency_eV": 2.14, "resistivity_times_mean_free_path_along_best_axis_1e-16_ohm_m2": 32.4, "resistivity_times_mean_free_path_along_worst_axis_1e-16_ohm_m2": 44.6}, "structure": {"cell": {"a": 4.033, "c": 12.186}, "sites": [["Ti", "4f", "1/3", "2/3", 0.6037], ["Pt", "2b", 0, 0, 0.25], ["As", "2a", 0, 0, 0], ["As", "2c", "1/3", "2/3", 0.25]], "relaxed_in": "r²SCAN", "starting_structure": "a guess, made by putting other elements into a known structure and scaling its cell"}, "ground_state": {"method": "r²SCAN", "program": "dft", "energy_above_hull_meV_per_atom": 271, "magnetic_order": "none"}, "notes_on_the_results": {"notes": ["The plasma frequency is 1.78 eV in the ab plane and 2.14 along c, with a root mean square of 1.91. On their own k-mesh, these sums have 0.34 states per eV and atom at the Fermi level.", "The resistivity times λ is 44.6 × 10⁻¹⁶ Ω m² in the ab plane and 32.4 along c, with a harmonic mean of 39.7."]}, "run_times": {"this_property": ["r²SCAN single point with band energies (10 atoms, 400 k-points, bands at 57 k-points): 10 s on 4 vCPUs (AMD EPYC).", "r²SCAN single point with band energies, 8 runs (10 atoms, 400 k-points): from 11 s (bands at 120 k-points) to 43 s (bands at 1,536 k-points) on 16 vCPUs (AMD EPYC), summing to 2.7 min.", "BoltzTraP2, band interpolation and Boltzmann transport, 5 runs (10 atoms, 10 bands): from 4 s (57 irreducible k-points) to 20 s (1,536 irreducible k-points) on 4 vCPUs (Intel Xeon), summing to 40 s.", "Together these used 46 vCPU-minutes."]}}